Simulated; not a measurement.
{"formula": "RaPdF4", "space_group": "Cmc2_1", "property": "effective masses", "method": {"name": "r²SCAN without spin–orbit coupling or phonons, as the bare bands' conductivity masses, averaged over each edge's carriers at 300 K", "program": "The DFT code and BoltzTraP2 26.3.1"}, "notes": ["A carrier's mass is the harmonic mean over directions.", "The distance to the next band is the least at one k-point, among the states within 0.1 eV of the edge.", "Spin–orbit coupling on its heavy atoms can change the masses markedly.", "The moments are held in their order, which a real crystal may have lost at 300 K. Another order, even of nearly the same energy, can halve or double a heavy mass.", "Values are capped at 50 mₑ. A heavier mass is only rough, and the interpolation's noise can make it far too light.", "The remaining notes are on the crystal's structure and ground state.", "Nearly all the compounds of Ra from which the hull is built are copies of like elements' compounds, so a missing competing phase is likelier than usual.", "With spin–orbit coupling a gap in r²SCAN is usually too narrow, so it needn't be nearer the real one than the gap without.", "r²SCAN can choose the wrong magnetic order, or give one to a crystal that really has none."], "caution": "Some of these results are doubtful; see the notes after them.", "values": {"electron_mass_mₑ": 5.4, "electron_masses_by_direction_mₑ": {"along a": 2.4, "along c": 8.1, "along b": "over 50"}, "electron_density_of_states_mass_mₑ": 9.4, "effective_density_of_conduction_states_at_300_K_per_cm3": 7.3e+20, "distance_to_the_next_conduction_band_of_its_spin_eV": 0.0, "hole_mass_mₑ": 8.8, "hole_masses_by_direction_mₑ": {"along c": 3.1, "along a": "over 50", "along b": "over 50"}, "hole_density_of_states_mass_mₑ": 13, "effective_density_of_valence_states_at_300_K_per_cm3": 1.1e+21, "distance_to_the_next_valence_band_of_its_spin_eV": 0.0}, "structure": {"cell": {"a": 4.396, "b": 15.137, "c": 6.11}, "sites": [["Ra", "4a", 0, 0.1488, 0], ["Pd", "4a", 0, 0.4088, 0.0435], ["F", "4a", 0, 0.0862, 0.5461], ["F", "4a", 0, 0.2953, 0.2546], ["F", "4a", 0, 0.3282, 0.7562], ["F", "4a", 0, 0.4705, 0.3626]], "relaxed_in": "r²SCAN", "starting_structure": "a guess, made by putting other elements into another crystal's structure, with its cell estimated from like compounds, by learned potentials and a fit to DFT's volumes"}, "ground_state": {"method": "r²SCAN", "program": "dft", "energy_above_hull_meV_per_atom": 0, "magnetic_order": "antiferromagnetic"}, "notes_on_the_results": {"notes": ["Electrons: 2.36 mₑ along a, 8.13 along c and 190 along b, with a harmonic mean of 5.44. Their density-of-states mass, with all bands and valleys, is 9.42 mₑ. At the edge's own wavevector, the next band of its spin lies 0.18 eV higher. Among the states within 0.1 eV of the edge, that vertical distance falls to zero.", "Holes: 3.07 mₑ along c, 100 along a and 270 along b, with a harmonic mean of 8.84. Their density-of-states mass, with all bands and valleys, is 12.8 mₑ. At the edge's own wavevector, the next band of its spin lies 0.05 eV lower. Among the states within 0.1 eV of the edge, that vertical distance falls to zero.", "The gap of these bands, 1.94 eV, is well under HSE06's, 3.73, so their edges may be other states than the real ones, or have other shapes.", "The magnetic cell is twice as large as the crystal's primitive cell. That folds the bands, so the next band can be the same one, brought from another wavevector.", "The remaining notes are on the crystal's structure and ground state.", "The crystal's relaxation moved far from the starting structure.", "The ground state's band edges weren't searched for again with spin–orbit coupling, so its gap with that may be too wide.", "Without a U, the gap in r²SCAN of a compound with moments on an open d shell can be several times too narrow."], "on_the_method": {"known_error": "We have no test on magnets or on bands as narrow as its electrons' and holes', whose masses depend strongly on the functional, and whose real carriers often hop as small polarons."}}, "run_times": {"this_property": ["r²SCAN single point with band energies, 7 runs (24 atoms, 100 k-points, spin-polarised): from 2.2 min (bands at 42 k-points) to 8.6 min (bands at 320 k-points) on 16 vCPUs, summing to 38 min.", "BoltzTraP2, band interpolation and Boltzmann transport (24 atoms, 16 bands, 796 irreducible k-points): 25 s on 4 vCPUs (AMD EPYC).", "Together these used 10 vCPU-hours."]}}